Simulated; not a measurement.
{"property": "how strain changes a point defect's energies", "host": "zinc-blende GaAs", "formula": "GaAs", "defect": "As on a site of Ga paired with Zn on a site of Ga", "symbol": "As_Ga–Zn_Ga", "method": "Plane-wave PAW DFT, in a supercell of 256 sites with one k-point away from Γ, Gaussian smearing of 0.01 eV and no symmetry, at 0 K and without vibrations, dispersion or spin–orbit coupling. Each charge starts from its own lowest site, structure and spin, which a search of many sites, rebonded shapes and random moves had found in r²SCAN and HSE06, without strain and with an older build. HSE06 relaxed the atoms to 0.005 eV/Å without strain, and to 0.01 at each strain of the series. DD-r²SCAN and r²SCAN each moved the atoms again, without strain. Each method has its own lattice and elastic constants, and its cutoff's middle is 390 eV in HSE06, 450 eV in DD-r²SCAN and 450 eV in r²SCAN. DD-r²SCAN is a dielectric-dependent global hybrid on r²SCAN, whose 8.6% of exact exchange is the inverse of r²SCAN's optical permittivity. G₀W₀ gives only the slope of the host's gap, on r²SCAN's orbitals and lattice and among 6×6×6 k-points, and warned that its gap or screening isn't converged. Each relaxed cell was searched for lower electronic states, with an open shell's net spin held. A strained one starts from the unstrained structure and magnetic order, so another form may come lower under strain. Dipoles come from the stress less the perfect supercell's, averaged over the defect's own symmetry. Charged formation energies have Kumagai and Oba's correction, with r²SCAN's static permittivity and its slope in the strain. Their dipoles take the band edge's own slope, in place of the program's estimated offset.", "known_error": "Against measurements, and as a share of their mean size, HSE06 missed the volumes of 12 dopants in Si, Ge, GaAs and diamond by 20% on average, the pressure shifts of 16 levels in Si, Ge, GaAs and InP by 19%, and the traceless dipoles of 6 defects in Si and diamond by 26%, with every clear sign right. Most of those levels' shifts are largely the band's own. No other host was checked, and so no oxide or nitride.", "definitions": "Strain and stress are positive in tension. The conventional cell's a lies along x and its b in the plane of x and y, and tensors are listed as xx, yy, zz, yz, xz and xy. The elastic dipole is minus the formation energy's slope in the strain, with the atoms' chemical potentials fixed. The relaxation volume is that energy's slope in the pressure, where 1 Å³ is 6.24 meV/GPa. It's the crystal's change of volume at a fixed number of sites. An atom's listed neighbours are only its nearest, and may leave out bonds that are over about a tenth longer. A charged defect's values depend on where its electrons go, and have the Fermi level tied to the valence band's top unless they name the conduction band. Where a strain splits either edge, dipoles and slopes take its mean, while the series takes the highest valence state and the lowest conduction one. Under biaxial strain the crystal is a film on the named plane with a free face, and under uniaxial stress a bar along the named direction with free sides, both by linear elasticity. Slopes are for the printed orientation under each equivalent plane or direction. The series takes at each sign the one that lowers the energy most, as if the defect could turn. Each charge is oriented and turned by itself, so the difference of two charges' printed slopes needn't be a level's.", "notes": [], "host_crystal": {"space_group": "F-43m", "a_b_c_Å": {"HSE06": [5.684, 5.684, 5.684], "DD-r²SCAN": [5.658, 5.658, 5.658], "r²SCAN": [5.668, 5.668, 5.668]}, "volume_per_atom_Å3": {"HSE06": 22.95, "DD-r²SCAN": 22.64, "r²SCAN": 22.76}, "bulk_modulus_GPa": {"HSE06": 72, "DD-r²SCAN": 75, "r²SCAN": 72}, "elastic_constants_in_HSE06_GPa": {"C11": 117, "C12": 50, "C44": 60}, "band_gap_eV": {"HSE06": 1.28, "DD-r²SCAN": 1.4, "r²SCAN": 0.96}, "gap_under_pressure_meV_per_GPa": {"HSE06": 117.0, "DD-r²SCAN": 113.9, "r²SCAN": 110.7, "G₀W₀": 123.9}, "dipole_to_add_per_unit_charge_for_the_conduction_band_in_HSE06_eV": [8.4, 8.4, 8.4, 0.0, 0.0, 0.0]}, "states": [{"charge": 1, "net_spin_μB": 0, "structure_in_HSE06": {"point_group_within_0.04_Å": "m", "in_words": "One Zn has 4 As at 2.43 to 2.51 Å, and lies on a site of Ga, which in the perfect crystal has 4 neighbours at a mean 2.46 Å. One As has 4 As at 2.46 to 2.48 Å, and lies on a site of Ga, which in the perfect crystal has 4 neighbours at a mean 2.46 Å.", "nearest_atoms_Å": ["As 1.43 -0.04 1.44", "Zn -1.43 0.04 -1.44", "As -2.85 1.40 0.00", "As 0.00 1.40 -2.85", "As -2.81 -1.44 -2.81", "As 0.00 -1.43 0.00", "As 2.85 1.41 0.00", "As 2.87 -1.45 2.87", "As 0.00 1.41 2.85"]}, "Bader_charges_and_volumes_in_HSE06": "Zn +0.60 e and 15.7 Å³; As +0.03 e and 23.2 Å³; the perfect host's As -0.82 e and 29.4 Å³; the perfect host's Ga +0.82 e and 16.5 Å³", "elastic_dipole_eV": {"HSE06": [1.7, 1.6, 1.7, 0.1, 0.0, 0.1], "DD-r²SCAN": [1.8, 1.7, 1.8, 0.0, 0.0, 0.0], "r²SCAN": [1.8, 1.7, 1.8, 0.0, 0.0, 0.0]}, "relaxation_volume_Å3": {"HSE06": 3.8, "DD-r²SCAN": 3.7, "r²SCAN": 3.9}, "relaxation_volume_with_the_Fermi_level_at_the_conduction_band_Å3": {"HSE06": 22.5, "DD-r²SCAN": 22.0, "r²SCAN": 21.7}, "slopes_of_the_formation_energy": {"meV_per_%_of_biaxial_strain": {"(0 0 1), (1 0 0)": {"HSE06": -19, "DD-r²SCAN": -19, "r²SCAN": -20}, "(0 1 0)": {"HSE06": -21, "DD-r²SCAN": -21, "r²SCAN": -21}}, "meV_per_%_of_strain_under_uniaxial_stress": {"[1 1 0], [1 0 -1], [0 1 1], [1 0 1]": {"HSE06": -10, "DD-r²SCAN": -10, "r²SCAN": -10}, "[1 -1 0], [0 1 -1]": {"HSE06": -9, "DD-r²SCAN": -9, "r²SCAN": -9}}}}, {"charge": 0, "net_spin_μB": 1, "structure_in_HSE06": {"point_group_within_0.04_Å": "m", "in_words": "One Zn has 4 As at 2.44 to 2.48 Å, and lies on a site of Ga, which in the perfect crystal has 4 neighbours at a mean 2.46 Å. One As has 4 As at 2.50 to 2.56 Å, and lies on a site of Ga, which in the perfect crystal has 4 neighbours at a mean 2.46 Å. The largest moments, in μB, are 0.16 on As, 0.16 on As, 0.14 on As and 0.11 on As.", "nearest_atoms_Å": ["As 1.43 -0.03 1.43", "Zn -1.43 0.03 -1.43", "As -2.85 1.40 0.00", "As 0.00 1.40 -2.85", "As -2.82 -1.43 -2.82", "As -0.02 -1.45 -0.02", "As 2.90 -1.51 2.90", "As 2.88 1.45 -0.07", "As -0.07 1.45 2.88"]}, "Bader_charges_and_volumes_in_HSE06": "Zn +0.61 e and 15.7 Å³; As +0.15 e and 23.6 Å³", "elastic_dipole_eV": {"HSE06": [2.8, 2.9, 2.8, -0.5, -0.8, -0.5], "DD-r²SCAN": [3.0, 3.0, 3.0, -0.6, -0.8, -0.6], "r²SCAN": [2.9, 2.9, 2.9, -0.5, -0.7, -0.5]}, "relaxation_volume_Å3": {"HSE06": 6.4, "DD-r²SCAN": 6.4, "r²SCAN": 6.4}, "slopes_of_the_formation_energy": {"meV_per_%_of_biaxial_strain": {"(0 0 1), (0 1 0), (1 0 0)": {"HSE06": -33, "DD-r²SCAN": -34, "r²SCAN": -33}}, "meV_per_%_of_strain_under_uniaxial_stress": {"[1 1 0], [0 1 1]": {"HSE06": -11, "DD-r²SCAN": -11, "r²SCAN": -12}, "[1 -1 0], [0 1 -1]": {"HSE06": -22, "DD-r²SCAN": -23, "r²SCAN": -21}, "[1 0 -1]": {"HSE06": -24, "DD-r²SCAN": -25, "r²SCAN": -23}, "[1 0 1]": {"HSE06": -8, "DD-r²SCAN": -8, "r²SCAN": -9}}}}, {"charge": -1, "net_spin_μB": 0, "structure_in_HSE06": {"point_group_within_0.04_Å": "m", "in_words": "One Zn has 4 As at 2.45 to 2.46 Å, and lies on a site of Ga, which in the perfect crystal has 4 neighbours at a mean 2.46 Å. One As has 4 As at 2.54 to 2.62 Å, and lies on a site of Ga, which in the perfect crystal has 4 neighbours at a mean 2.46 Å.", "nearest_atoms_Å": ["As 1.43 -0.01 1.43", "Zn -1.43 0.01 -1.43", "As -2.85 1.41 -0.01", "As -0.01 1.41 -2.85", "As -2.84 -1.43 -2.84", "As -0.04 -1.46 -0.04", "As 2.91 -1.56 2.91", "As 2.90 1.48 -0.13", "As -0.13 1.48 2.90"]}, "Bader_charges_and_volumes_in_HSE06": "Zn +0.61 e and 15.7 Å³; As +0.25 e and 23.7 Å³", "elastic_dipole_eV": {"HSE06": [4.5, 4.7, 4.5, -1.2, -1.7, -1.2], "DD-r²SCAN": [4.6, 4.8, 4.6, -1.2, -1.7, -1.2], "r²SCAN": [4.4, 4.6, 4.4, -1.1, -1.5, -1.1]}, "relaxation_volume_Å3": {"HSE06": 10.1, "DD-r²SCAN": 10.0, "r²SCAN": 9.9}, "relaxation_volume_with_the_Fermi_level_at_the_conduction_band_Å3": {"HSE06": -8.7, "DD-r²SCAN": -8.2, "r²SCAN": -7.8}, "slopes_of_the_formation_energy": {"meV_per_%_of_biaxial_strain": {"(0 0 1), (1 0 0)": {"HSE06": -53, "DD-r²SCAN": -55, "r²SCAN": -53}, "(0 1 0)": {"HSE06": -50, "DD-r²SCAN": -51, "r²SCAN": -49}}, "meV_per_%_of_strain_under_uniaxial_stress": {"[1 1 0], [0 1 1]": {"HSE06": -13, "DD-r²SCAN": -14, "r²SCAN": -15}, "[1 -1 0], [0 1 -1]": {"HSE06": -39, "DD-r²SCAN": -40, "r²SCAN": -37}, "[1 0 -1]": {"HSE06": -42, "DD-r²SCAN": -42, "r²SCAN": -39}, "[1 0 1]": {"HSE06": -7, "DD-r²SCAN": -8, "r²SCAN": -9}}}}], "levels": [{"transition": "(+1/0)", "above_the_valence_band_eV": {"HSE06": 0.73, "DD-r²SCAN": 0.67, "r²SCAN": 0.44}, "growth_of_its_distance_from_the_valence_band_meV_per_GPa": {"HSE06": 16, "DD-r²SCAN": 17, "r²SCAN": 15}, "growth_of_its_distance_from_the_conduction_band_meV_per_GPa": {"HSE06": 101, "DD-r²SCAN": 97, "r²SCAN": 96}}, {"transition": "(0/-1)", "above_the_valence_band_eV": {"HSE06": 1.07, "DD-r²SCAN": 1.06, "r²SCAN": 0.81}, "growth_of_its_distance_from_the_valence_band_meV_per_GPa": {"HSE06": 23, "DD-r²SCAN": 23, "r²SCAN": 22}, "growth_of_its_distance_from_the_conduction_band_meV_per_GPa": {"HSE06": 94, "DD-r²SCAN": 91, "r²SCAN": 88}}], "agreement_of_the_methods": "Each of the defect's volumes and slopes has 3 methods. Of the 24 that aren't close to zero, they agree on every sign, and their range is a median 6% of the largest size. They agree on the order of the charges' volumes.", "series_in_HSE06": {"hydrostatic_pressure": {"volume_change_%": [-1.5, 0.0, 1.5], "pressure_GPa": [1.12, 0.0, -1.04], "band_gap_eV": [1.413, 1.285, 1.158], "charge_+1": {"change_in_formation_energy_meV": [24, 0, -25], "the_same_at_the_conduction_band_meV": [153, 0, -151], "mean_distance_from_Zn_to_its_4_nearest_As_Å": [2.44, 2.454, 2.468], "mean_distance_from_As_to_its_4_nearest_As_Å": [2.464, 2.475, 2.486]}, "charge_0": {"change_in_formation_energy_meV": [43, 0, -43], "mean_distance_from_Zn_to_its_4_nearest_As_Å": [2.438, 2.452, 2.466], "mean_distance_from_As_to_its_4_nearest_As_Å": [2.53, 2.542, 2.554]}, "charge_-1": {"change_in_formation_energy_meV": [69, 0, -69], "mean_distance_from_Zn_to_its_4_nearest_As_Å": [2.439, 2.452, 2.466], "mean_distance_from_As_to_its_4_nearest_As_Å": [2.581, 2.592, 2.604]}, "(+1/0)_above_the_valence_band_eV": [0.75, 0.732, 0.714], "(0/-1)_above_the_valence_band_eV": [1.094, 1.068, 1.042]}, "biaxial_strain_on_(0 0 1)_unless_another_is_named": {"strain_%": [-2.0, -1.0, 0.0, 1.0, 2.0], "stress_GPa": [-2.67, -1.29, 0.0, 1.2, 2.32], "volume_change_per_unit_strain": 1.15, "band_gap_eV": [1.392, 1.342, 1.285, 1.114, 0.947], "rise_of_the_valence_top_beyond_its_mean_slope_meV": [82, 39, 0, 72, 141], "what_spin–orbit_coupling_would_add_to_that_rise_meV": [1, 1, 0, -29, -48], "charge_+1": {"plane": ["(0 0 1)", "(0 0 1)", null, "(0 1 0)", "(0 1 0)"], "change_in_formation_energy_meV": [110, 55, 0, 49, 91], "the_same_at_the_conduction_band_meV": [218, 112, 0, -121, -247], "mean_distance_from_Zn_to_its_4_nearest_As_Å": [2.434, 2.444, 2.454, 2.466, 2.478], "mean_distance_from_As_to_its_4_nearest_As_Å": [2.457, 2.466, 2.475, 2.483, 2.491]}, "charge_0": {"plane": ["(0 1 0)", "(0 1 0)", null, "(0 0 1)", "(0 0 1)"], "change_in_formation_energy_meV": [50, 29, 0, -36, -79], "mean_distance_from_Zn_to_its_4_nearest_As_Å": [2.431, 2.442, 2.452, 2.463, 2.474], "mean_distance_from_As_to_its_4_nearest_As_Å": [2.525, 2.534, 2.542, 2.552, 2.562]}, "charge_-1": {"plane": ["(0 1 0)", "(0 1 0)", null, "(0 0 1)", "(0 0 1)"], "change_in_formation_energy_meV": [-8, 5, 0, -131, -268], "mean_distance_from_Zn_to_its_4_nearest_As_Å": [2.433, 2.442, 2.452, 2.463, 2.474], "mean_distance_from_As_to_its_4_nearest_As_Å": [2.573, 2.583, 2.592, 2.601, 2.609]}, "(+1/0)_above_the_valence_band_eV": [0.672, 0.706, 0.732, 0.646, 0.563], "(0/-1)_above_the_valence_band_eV": [1.01, 1.045, 1.068, 0.974, 0.878]}, "uniaxial_stress_along_[1 1 0]_unless_another_is_named": {"strain_%": [-1.0, 0.0, 1.0], "stress_GPa": [-1.25, 0.0, 1.19], "volume_change_per_unit_strain": 0.56, "band_gap_eV": [1.27, 1.285, 1.2], "rise_of_the_valence_top_beyond_its_mean_slope_meV": [59, 0, 34], "what_spin–orbit_coupling_would_add_to_that_rise_meV": [-24, 0, -7], "charge_+1": {"direction": ["[1 -1 0]", null, "[1 1 0]"], "change_in_formation_energy_meV": [67, 0, 24], "the_same_at_the_conduction_band_meV": [52, 0, -61], "mean_distance_from_Zn_to_its_4_nearest_As_Å": [2.449, 2.454, 2.458], "mean_distance_from_As_to_its_4_nearest_As_Å": [2.471, 2.475, 2.479]}, "charge_0": {"direction": ["[1 0 1]", null, "[1 0 -1]"], "change_in_formation_energy_meV": [4, 0, -29], "mean_distance_from_Zn_to_its_4_nearest_As_Å": [2.448, 2.452, 2.459], "mean_distance_from_As_to_its_4_nearest_As_Å": [2.538, 2.542, 2.546]}, "charge_-1": {"direction": ["[1 0 1]", null, "[1 0 -1]"], "change_in_formation_energy_meV": [-58, 0, -86], "mean_distance_from_Zn_to_its_4_nearest_As_Å": [2.449, 2.452, 2.46], "mean_distance_from_As_to_its_4_nearest_As_Å": [2.587, 2.592, 2.594]}, "(+1/0)_above_the_valence_band_eV": [0.67, 0.732, 0.679], "(0/-1)_above_the_valence_band_eV": [1.006, 1.068, 1.011]}}, "run_times": ["HSE06 relaxation and search for lower states of the perfect supercell, in the DFT code (256 atoms): 90 s on one H200.", "HSE06 relaxation and search for lower states, in the DFT code, 3 runs (256 atoms): 99 to 158 s each on one H100.", "HSE06 relaxations and searches for lower states under strain of the perfect supercell, in the DFT code, 7 runs (256 atoms): 164 to 315 s each on one H200.", "HSE06 relaxations and searches for lower states under strain, in the DFT code, 3 runs (256 atoms): 716 to 785 s each on one H100.", "DD-r²SCAN relaxation and search for lower states of the perfect supercell, in the DFT code (256 atoms): 122 s on one H200.", "DD-r²SCAN relaxation and search for lower states, in the DFT code, 3 runs (256 atoms): 136 to 186 s each on one H100.", "r²SCAN relaxation and search for lower states of the perfect supercell, in the DFT code (256 atoms): 281 s on 32 vCPUs (AMD EPYC).", "r²SCAN relaxation and search for lower states, in the DFT code, 3 runs (256 atoms): 588 to 2,052 s each on 32 vCPUs (AMD EPYC 9755, Intel Xeon 6975P-C)."]}